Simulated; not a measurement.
{"formula": "Ta12P7", "space_group": "P-6", "property": "Bader charges", "method": {"name": "r²SCAN, with Bader's analysis of the density", "program": "our DFT code", "known_error": "In our tests on over 100 crystals, our DFT code's and VASP's mean charges of an element differed by 0.01 e in the median, and by about 0.3 e at most, in perchlorates, where our DFT code's match a calculation with all the electrons."}, "notes": ["Sites are numbered by element in the order of the structure's list, and are given only where an element's atoms differ by 0.05 e or more.", "A Bader charge is not an oxidation state: in a salt it's usually smaller, and in an alloy it also counts how the atoms share the space.", "Our own script averages the atoms' charges, and gives any maximum of the density on a bond between two like atoms of a non-metal or metalloid to those atoms.", "Electrons between the atoms, as in an electride, count as an atom's unless the density has a maximum there.", "The values leave out spin–orbit coupling."], "structure": {"cell": {"a": 9.978, "c": 3.411}, "sites": [["Ta", "3j", 0.0146, 0.2668, 0], ["Ta", "3j", 0.1313, 0.6296, 0], ["Ta", "3k", 0.2005, 0.1946, 0.5], ["Ta", "3k", 0.5209, 0.1384, 0.5], ["P", "1a", 0, 0, 0], ["P", "3j", 0.4383, 0.281, 0], ["P", "3k", 0.1701, 0.4665, 0.5]], "relaxed_in": "r²SCAN", "starting_structure": "a guess, made by putting other elements into another crystal's structure, and relaxing or resizing it with learned potentials"}, "values": {"mean_charges_e": {"Ta": 0.94, "P": -1.61}, "charges_of_unlike_sites_e": {"Ta1": 0.71, "Ta2": 1.04, "Ta3": 0.96, "Ta4": 1.05, "P1": -1.75, "P2": -1.63, "P3": -1.55}, "mean_basin_volumes_Å3": {"Ta": 14.5, "P": 17.2}}, "ground_state": {"method": "r²SCAN", "program": "our DFT code", "energy_above_hull_meV_per_atom": 47, "magnetic_order": "none"}, "run_times": {"this_property": ["Our DFT code, r²SCAN single point with Bader charges (19 atoms, 375 k-points): 41 s on 16 vCPUs (Intel Xeon)."]}}